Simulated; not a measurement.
{"subject": "Diffusion of O along the coincidence interface of Mo(110) with N-terminated TiN(111)", "series": ["Solutes and the host's own atoms diffusing along the coincidence interface of Mo(110) with N-terminated TiN(111), in which the moving element changes", "Diffusion of O along interfaces of Mo (bcc), in which the liner or cap changes"], "method": "Plane-wave PAW r²SCAN, at a cutoff of 540 eV, with no spin–orbit coupling, zero-point energy, tunnelling or entropy. The periodic cell has 174 sites and one defect, 7.7 Å from its images. Its size is fixed, as are the atoms at its second interface, 12.5 Å away through the Mo and 8.9 Å on the other side. The perfect crystal's cell has 128 sites, and meshes that are about as dense. A learned potential proposed the defect's forms and the hops between them, some of several atoms at once, from 4.5 Å into the Mo, where heights are negative, to 1.0 Å beyond the interface. The guest wasn't tried on the sites of the TiN or inside that, where it may lie lower. An optimiser of ours then relaxed on r²SCAN's forces the forms that might be lowest, and the forms and saddles of the lowest routes, aiming at 0.03 eV/Å, on 4 k-points and with a Gaussian smearing of 0.25 eV. Those runs had no spin. Hops in which atoms pass from site to site in a ring round the cell were left out. Each relaxed hop was traced from end to end, in steps that move no atom by more than about 1 Å, so a short one may have no points but its ends and its top. No frequencies were calculated. Each energy is a single point on 27 k-points, with a search for lower electronic states, extrapolated from a smearing of 0.15 eV. There the program solves a few k-points and interpolates to the rest, and the search's trials take a coarser mesh. The other methods are such single points on r²SCAN's deciding structures, on 27 k-points, scaled to their own volume of Mo: PBEsol (510 eV, lengths × 0.9932) and RPBE (510 eV, lengths × 1.008). Lengths, charges and moments are r²SCAN's. A route is a chain of hops that carries O on without end, at least partly along the named direction, and its migration barrier is its highest point over that defect's lowest form. Each activation energy counts from the lowest state in its own cell, so where the interface binds the mover it can have a higher one than the crystal and still carry more. An activation energy adds the cost of forming that defect from the lowest state of O in the same cell, with the host's atoms taken from or given to the perfect crystal. O was made to travel only as an interstitial.", "known_errors": "In random cases without a gap, a second search, twice as hard and on another potential, changed the easiest direction's value by 0.03 eV on average (2% of the mean value), and by over 0.1 eV in 4 of 32, and the other direction's by 0.02 eV on average (1% of the mean value), and by over 0.1 eV in 3 of 32. In tests, mostly of metals' grain boundaries, a new search in a cell of about twice the area changed the easiest direction's value by 0.15 eV on average (8% of the mean value), and by over 0.1 eV in 7 of 12, and the other direction's by 0.13 eV on average (6% of the mean value), and by over 0.1 eV in 3 of 11. One ordered boundary or interface at 0 K isn't a real one, which is more disordered and has many routes.", "lab_check": "This sort missed its lab check, of activation energies along wires' interfaces. Differences between liners or caps were off by 0.39 eV, or 128% of their measured size. Real liners and caps are often amorphous, and ours are crystals.", "clean_interface": {"method": "r²SCAN", "surface_cells_of_wire_and_partner": [14, 13], "angle_between_their_shortest_lattice_vectors_deg": 0.8, "wire_strain_percent": 0, "partner_principal_strains_percent": [0.2, -2.7], "wire_thickness_A": 12.5, "partner_thickness_A": 8.9, "wire_atoms_in_a_full_layer": 14, "wire_atoms_added_at_the_interface": -1, "wires_outer_layers": [{"atoms": 13, "spacing_from_the_partners_first_layer_A": 1.27}], "pairs_across_the_interface": {"Mo-N": {"shortest_A": 2.07, "within_2.7_A": {"pairs_per_nm2": 39.7, "mean_A": 2.13}}, "Mo-Ti": {"shortest_A": 2.92, "within_3.77_A": {"pairs_per_nm2": 39.7, "mean_A": 3.05}}}, "work_of_parting_one_layer_within_the_wire_J_m2": 5.84, "found_by": "learned potentials' searches over translations and the number of the wire's atoms, with the lowest forms relaxed in r²SCAN. The orientation and termination were chosen, and the interface was kept sharp."}, "doubts": ["Some of these results are doubtful; see the notes after them."], "in_the_perfect_crystal": [{"defect": "O on a site", "searched": {"PET-MAD": {"starts": 5, "forms": 1}, "r²SCAN": {"forms": 1}}, "forms": [{"form": "A", "O": {"neighbours_A": {"Mo": [2.03, 2.18, 2.19, 2.19, 2.19]}, "next_atom_beyond_those_A": 3.43, "Voronoi_volume_A3": 13.4, "from_the_nearest_Mo_site_A": 1.3, "Bader_charge_e": -1.2}, "over_the_lowest_form_eV": {"r²SCAN": 0.0}}], "lowest_form_over_the_lowest_state_of_O_here_eV": {"r²SCAN": 0.33, "PBEsol": 0.28, "RPBE": 0.25}}, {"defect": "O as an interstitial", "searched": {"PET-MAD": {"starts": 22, "forms": 2, "paths": 24}, "r²SCAN": {"forms": 1, "paths": 1, "further_tops_looked_at": 3}}, "forms": [{"form": "A", "O": {"neighbours_A": {"Mo": [1.93, 1.93, 2.19, 2.22, 2.27, 2.31]}, "next_atom_beyond_those_A": 3.49, "Voronoi_volume_A3": 9.8, "Bader_charge_e": -1.29}, "over_the_lowest_form_eV": {"r²SCAN": 0.02}}], "lowest_form_over_the_lowest_state_of_O_here_eV": {"r²SCAN": 0.0, "PBEsol": 0.0, "RPBE": 0.0}, "main_hops": [{"hop": 1, "between_forms": ["A", "A"], "atoms_that_move_A": [["O", 1.63]], "O_at_the_top": {"neighbours_A": {"Mo": [1.95, 1.96, 1.97, 1.97]}, "next_atom_beyond_those_A": 2.86, "Voronoi_volume_A3": 10.2, "Bader_charge_e": -1.24}, "top_over_its_two_ends_eV": {"r²SCAN": [-0.02, -0.02]}, "top_over_the_lowest_form_eV": {"r²SCAN": 0.0}}], "lowest_route_in_any_direction": {"hops_in_a_repeat": 2, "repeat_A": 3.15, "highest_hop": 1, "migration_barrier_eV": {"r²SCAN": 0.02, "PBEsol": 0.07, "RPBE": 0.1}}}], "at_the_interface": [{"defect": "O on a site", "searched": {"PET-MAD": {"starts": 43, "forms": 27}, "r²SCAN": {"forms": 3}}, "forms": [{"form": "A", "O": {"height_A": -1.55, "neighbours_A": {"Mo": [2.08, 2.12, 2.12, 2.26, 2.29]}, "next_atom_beyond_those_A": 2.77, "Voronoi_volume_A3": 12.2, "from_the_nearest_Mo_site_A": 1.58, "Bader_charge_e": -1.21}, "over_the_lowest_form_eV": {"r²SCAN": 0.0}}], "lowest_form_over_the_lowest_state_of_O_here_eV": {"r²SCAN": 0.39, "PBEsol": 0.62, "RPBE": 0.18}}, {"defect": "O as an interstitial", "searched": {"PET-MAD": {"starts": 224, "forms": 101, "paths": 527}, "r²SCAN": {"forms": 22, "paths": 15, "further_tops_looked_at": 8}}, "forms": [{"form": "A", "O": {"height_A": -1.52, "neighbours_A": {"Mo": [2.04, 2.08, 2.09, 2.09, 2.19]}, "next_atom_beyond_those_A": 2.66, "Voronoi_volume_A3": 10.0, "Bader_charge_e": -1.26}, "over_the_lowest_form_eV": {"r²SCAN": 0.0}}, {"form": "B", "O": {"height_A": -1.53, "neighbours_A": {"Mo": [2.06, 2.07, 2.1, 2.12, 2.15]}, "next_atom_beyond_those_A": 2.56, "Voronoi_volume_A3": 9.9, "Bader_charge_e": -1.26}, "over_the_lowest_form_eV": {"r²SCAN": 0.05}}, {"form": "C", "O": {"height_A": -1.52, "neighbours_A": {"Mo": [2.02, 2.06, 2.06, 2.12, 2.23]}, "next_atom_beyond_those_A": 2.7, "Voronoi_volume_A3": 10.1, "Bader_charge_e": -1.25}, "over_the_lowest_form_eV": {"r²SCAN": 0.06}}, {"form": "D", "O": {"height_A": -3.26, "neighbours_A": {"Mo": [1.96, 1.97, 2.0, 2.19, 2.2]}, "next_atom_beyond_those_A": 3.05, "Voronoi_volume_A3": 10.5, "Bader_charge_e": -1.25}, "over_the_lowest_form_eV": {"r²SCAN": 1.0}}, {"form": "E", "O": {"height_A": -3.85, "neighbours_A": {"Mo": [1.97, 1.98, 2.05, 2.16, 2.32, 2.53]}, "next_atom_beyond_those_A": 3.35, "Voronoi_volume_A3": 10.0, "Bader_charge_e": -1.27}, "over_the_lowest_form_eV": {"r²SCAN": 1.38}}, {"form": "F", "O": {"height_A": -3.94, "neighbours_A": {"Mo": [1.97, 1.99, 2.14, 2.18, 2.3, 2.3]}, "next_atom_beyond_those_A": 3.44, "Voronoi_volume_A3": 9.8, "Bader_charge_e": -1.29}, "over_the_lowest_form_eV": {"r²SCAN": 1.42}}, {"form": "G", "O": {"height_A": -3.94, "neighbours_A": {"Mo": [1.96, 1.98, 2.12, 2.17, 2.28, 2.36]}, "next_atom_beyond_those_A": 3.4, "Voronoi_volume_A3": 9.8, "Bader_charge_e": -1.28}, "over_the_lowest_form_eV": {"r²SCAN": 1.45}}, {"form": "H", "O": {"height_A": -3.88, "neighbours_A": {"Mo": [1.96, 1.96, 2.06, 2.14, 2.28, 2.54]}, "next_atom_beyond_those_A": 3.34, "Voronoi_volume_A3": 9.9, "Bader_charge_e": -1.27}, "over_the_lowest_form_eV": {"r²SCAN": 1.51}}, {"form": "I", "O": {"height_A": -3.98, "neighbours_A": {"Mo": [1.97, 1.98, 2.13, 2.17, 2.27, 2.33]}, "next_atom_beyond_those_A": 3.34, "Voronoi_volume_A3": 9.8, "Bader_charge_e": -1.29}, "over_the_lowest_form_eV": {"r²SCAN": 1.6}}, {"form": "J", "O": {"height_A": -3.88, "neighbours_A": {"Mo": [1.96, 1.97, 2.04, 2.21, 2.23]}, "next_atom_beyond_those_A": 2.59, "Voronoi_volume_A3": 10.0, "Bader_charge_e": -1.28}, "over_the_lowest_form_eV": {"r²SCAN": 1.65}}], "lowest_form_over_the_lowest_state_of_O_here_eV": {"r²SCAN": 0.0, "PBEsol": 0.0, "RPBE": 0.0}, "main_hops": [{"hop": 1, "between_forms": ["I", "H"], "atoms_that_move_A": [["O", 1.32]], "O_at_the_top": {"height_A": -3.95, "neighbours_A": {"Mo": [1.97, 1.98, 1.99, 2.01]}, "next_atom_beyond_those_A": 2.77, "Voronoi_volume_A3": 10.3, "Bader_charge_e": -1.25}, "top_over_its_two_ends_eV": {"r²SCAN": [0.17, 0.25]}, "top_over_the_lowest_form_eV": {"r²SCAN": 1.76}}, {"hop": 2, "between_forms": ["D", "E"], "atoms_that_move_A": [["O", 2.16]], "O_at_the_top": {"height_A": -3.97, "neighbours_A": {"Mo": [1.95, 1.98, 1.98, 1.99]}, "next_atom_beyond_those_A": 2.92, "Voronoi_volume_A3": 10.5, "Bader_charge_e": -1.24}, "top_over_its_two_ends_eV": {"r²SCAN": [0.82, 0.44]}, "top_over_the_lowest_form_eV": {"r²SCAN": 1.82}}, {"hop": 3, "between_forms": ["I", "G"], "atoms_that_move_A": [["O", 1.72]], "O_at_the_top": {"height_A": -3.98, "neighbours_A": {"Mo": [1.96, 1.98, 1.98, 2.0]}, "next_atom_beyond_those_A": 2.79, "Voronoi_volume_A3": 10.3, "Bader_charge_e": -1.25}, "top_over_its_two_ends_eV": {"r²SCAN": [0.23, 0.38]}, "top_over_the_lowest_form_eV": {"r²SCAN": 1.83}}, {"hop": 4, "between_forms": ["F", "J"], "atoms_that_move_A": [["O", 1.8]], "O_at_the_top": {"height_A": -4.0, "neighbours_A": {"Mo": [1.95, 1.97, 2.01, 2.02]}, "next_atom_beyond_those_A": 2.71, "Voronoi_volume_A3": 10.3, "Bader_charge_e": -1.25}, "top_over_its_two_ends_eV": {"r²SCAN": [0.46, 0.23]}, "top_over_the_lowest_form_eV": {"r²SCAN": 1.88}}], "lowest_route_along_[-111]": {"hops_in_a_repeat": 15, "repeat_A": {"[-111]": 1.82, "[1-12]": 12.86}, "highest_hop": 4, "migration_barrier_eV": {"r²SCAN": 1.88, "PBEsol": 1.7, "RPBE": 1.6}}, "lowest_route_along_[1-12]": {"hops_in_a_repeat": 15, "repeat_A": {"[-111]": 1.82, "[1-12]": 12.86}, "highest_hop": 4, "migration_barrier_eV": {"r²SCAN": 1.88, "PBEsol": 1.7, "RPBE": 1.6}}}], "result": {"in the perfect crystal": {"carried_in_r²SCAN_by": "O as an interstitial", "activation_energy_eV": {"r²SCAN": 0.02, "PBEsol": 0.07, "RPBE": 0.1}}, "along [-111]": {"carried_in_r²SCAN_by": "O as an interstitial", "activation_energy_eV": {"r²SCAN": 1.88, "PBEsol": 1.7, "RPBE": 1.6}}, "along [1-12]": {"carried_in_r²SCAN_by": "O as an interstitial", "activation_energy_eV": {"r²SCAN": 1.88, "PBEsol": 1.7, "RPBE": 1.6}}, "segregation_energy_eV_negative_if_bound": {"r²SCAN": -2.16, "PBEsol": -1.88, "RPBE": -1.8}, "easiest_top_over_the_lowest_state_in_the_perfect_crystal_eV": {"r²SCAN": -0.28, "PBEsol": -0.18, "RPBE": -0.2}, "easiest_direction_less_the_perfect_crystal_eV": {"r²SCAN": 1.86, "PBEsol": 1.63, "RPBE": 1.5}, "agreement": "The methods agree on the sign. In r²SCAN, PBEsol and RPBE the activation energy is higher along the interface. They span 0.36 eV, or 19% of the largest.", "with_the_segregation_energy_counted": {"about": "That difference plus the segregation energy is the change in the activation energy of the flux of O, while it's dilute and in equilibrium with the perfect crystal. A strongly bound one soon fills its sites, and then gains less.", "easiest_direction_less_the_perfect_crystal_eV": {"r²SCAN": -0.3, "PBEsol": -0.25, "RPBE": -0.3}, "agreement": "The methods agree on the sign. In r²SCAN, PBEsol and RPBE that flux has a lower activation energy along the interface. They span 0.05 eV, or 17% of the largest."}, "log10_rates": {"about": "The common logarithm of (kT/h) exp(−E/kT), per second, with that activation energy as E. The prefactor is assumed, and entropies and correlation are left out, so it may be off by a few powers of ten.", "at_100_C": {"easiest direction": {"r²SCAN": -12.5, "PBEsol": -10.1, "RPBE": -8.7, "spread": 3.8}, "perfect crystal": {"r²SCAN": 12.6, "PBEsol": 11.9, "RPBE": 11.5, "spread": 1.1}}, "at_400_C": {"easiest direction": {"r²SCAN": -0.9, "PBEsol": 0.4, "RPBE": 1.2, "spread": 2.1}, "perfect crystal": {"r²SCAN": 13.0, "PBEsol": 12.6, "RPBE": 12.4, "spread": 0.6}}}}, "structures": {"of": "O as an interstitial, at the interface, relaxed in r²SCAN", "cell_A": [[7.2762, 2.5725, 0.0], [-1.819, 12.8626, 0.0], [-0.2757, -3.5504, 21.373]], "interface_at_z_A": 10.69, "symbols": "Mo Mo Mo Mo Mo Mo Mo Mo Mo Mo Mo Mo Mo Mo Ti Ti Ti Ti Ti Ti Ti Ti Ti Ti Ti Ti Ti N N N N N N N N N N N N N Mo Mo Mo Mo Mo Mo Mo Mo Mo Mo Mo Mo Mo Mo Mo Mo Mo Mo Mo Mo Mo Mo Mo Mo Mo Mo Mo Mo Mo Mo Mo Mo Mo Mo Mo Mo Mo Mo Mo Mo Mo Mo Mo Mo Mo Mo Mo Mo Mo Mo Mo Mo Mo Mo Mo Mo Mo Mo Mo Mo Mo Mo Mo Mo Mo Mo Mo Mo Mo N N N N N N N N N N N N N Ti Ti Ti Ti Ti Ti Ti Ti Ti Ti Ti Ti Ti N N N N N N N N N N N N N Ti Ti Ti Ti Ti Ti Ti Ti Ti Ti Ti Ti Ti N N N N N N N N N N N N N O", "lowest_form_A": [[0.17, -1.53, 20.12], [2.06, 1.15, 20.24], [1.33, 3.85, 20.05], [0.17, 6.25, 20.3], [-0.51, 8.81, 20.2], [4.74, 1.13, 20.18], [4.04, 3.88, 20.07], [2.88, 6.5, 20.07], [2.16, 9.01, 20.38], [2.93, -1.48, 20.13], [-0.61, 1.15, 20.23], [5.77, 6.43, 20.09], [4.79, 8.9, 20.29], [3.94, 11.4, 20.16], [2.83, 3.33, 17.45], [4.36, 0.82, 17.39], [-0.11, 3.31, 17.48], [1.45, 0.79, 17.41], [2.94, -1.74, 17.41], [2.66, 8.5, 17.61], [5.78, 3.34, 17.44], [0.02, -1.74, 17.38], [-0.28, 8.52, 17.5], [1.27, 5.95, 17.57], [4.05, 11.1, 17.44], [5.62, 8.5, 17.55], [4.22, 5.9, 17.51], [1.36, 2.38, 18.62], [2.94, -0.0, 18.64], [5.66, 4.89, 18.73], [-0.02, -0.08, 18.58], [1.49, -2.5, 18.74], [1.12, 7.73, 18.94], [4.29, 2.44, 18.58], [5.9, 0.07, 18.74], [5.4, 10.4, 18.83], [-0.1, 4.89, 18.77], [2.53, 10.4, 18.79], [4.31, 7.5, 18.8], [2.76, 4.92, 18.72], [6.9, 3.45, 1.04], [1.47, 3.44, 1.0], [0.53, 6.06, 1.0], [-0.38, 8.6, 1.1], [-1.29, 11.19, 1.11], [4.18, 3.45, 1.03], [3.25, 6.06, 0.97], [2.37, 8.62, 1.02], [1.45, 11.17, 1.12], [2.34, 0.89, 1.08], [6.0, 6.04, 0.96], [5.08, 8.64, 1.01], [4.18, 11.16, 1.1], [3.27, 13.78, 1.14], [2.34, 12.46, 3.31], [5.97, 2.18, 3.29], [5.07, 4.76, 3.26], [4.2, 7.32, 3.25], [3.27, 9.88, 3.3], [-0.39, 12.46, 3.3], [0.51, 2.19, 3.27], [-0.36, 4.75, 3.24], [6.01, 9.88, 3.28], [5.08, 12.46, 3.32], [3.23, 2.18, 3.28], [2.36, 4.76, 3.24], [1.47, 7.32, 3.27], [0.54, 9.88, 3.31], [1.43, 11.16, 5.5], [3.24, 13.74, 5.5], [4.17, 3.48, 5.48], [3.27, 6.04, 5.49], [2.35, 8.6, 5.49], [-1.31, 11.16, 5.5], [6.91, 3.46, 5.47], [6.0, 6.04, 5.5], [5.1, 8.6, 5.49], [4.16, 11.17, 5.51], [2.34, 0.89, 5.49], [1.44, 3.48, 5.48], [0.55, 6.04, 5.48], [-0.37, 8.6, 5.51], [0.5, 9.85, 7.76], [2.27, 12.42, 7.74], [3.21, 2.14, 7.7], [2.43, 4.79, 7.71], [1.49, 7.33, 7.74], [5.01, 12.43, 7.76], [5.93, 2.14, 7.69], [5.12, 4.69, 7.65], [4.19, 7.37, 7.72], [3.26, 9.86, 7.76], [1.37, -0.46, 7.71], [0.56, 2.15, 7.74], [-0.24, 4.79, 7.75], [-1.26, 7.35, 7.72], [-0.2, 8.47, 10.04], [1.32, 11.05, 10.01], [1.57, 0.7, 10.05], [2.89, 3.31, 10.05], [1.2, 5.89, 10.07], [4.17, 11.06, 10.03], [4.57, 0.79, 10.03], [4.0, 5.78, 10.0], [2.65, 8.44, 10.04], [-1.6, 11.09, 10.04], [5.86, 3.33, 10.07], [0.0, 3.22, 10.12], [5.56, 8.67, 10.02], [4.17, 12.79, 11.31], [5.6, 10.24, 11.37], [3.05, -0.07, 11.29], [2.7, 10.18, 11.33], [4.14, 7.62, 11.32], [5.66, 5.11, 11.29], [-0.19, 10.2, 11.32], [1.23, 7.62, 11.36], [2.69, 5.06, 11.37], [4.37, 2.53, 11.31], [-0.25, 5.09, 11.34], [1.44, 2.48, 11.33], [0.07, -0.04, 11.31], [5.86, 1.65, 12.52], [-1.7, 9.33, 12.59], [2.88, 1.68, 12.54], [2.64, 11.92, 12.54], [4.14, 9.33, 12.62], [5.64, 6.78, 12.56], [1.53, -0.92, 12.53], [1.22, 9.35, 12.6], [2.73, 6.8, 12.63], [4.28, 4.23, 12.59], [-0.19, 6.76, 12.63], [1.32, 4.24, 12.6], [-0.07, 1.67, 12.57], [4.4, 0.79, 13.72], [4.11, 11.06, 13.79], [1.46, 0.78, 13.73], [1.18, 11.06, 13.76], [2.69, 8.49, 13.82], [4.21, 5.94, 13.8], [0.07, -1.79, 13.74], [-0.24, 8.49, 13.81], [1.27, 5.93, 13.82], [2.83, 3.36, 13.77], [5.61, 8.49, 13.82], [-0.12, 3.36, 13.78], [5.78, 3.36, 13.74], [4.35, 2.5, 14.99], [5.88, -0.09, 15.01], [1.39, 2.48, 14.99], [2.96, -0.09, 14.99], [2.66, 10.19, 15.05], [4.17, 7.63, 15.09], [0.0, -0.07, 14.97], [-0.28, 10.2, 15.03], [1.24, 7.63, 15.1], [2.76, 5.05, 15.03], [5.59, 10.21, 15.08], [-0.18, 5.04, 15.07], [5.71, 5.06, 15.0], [2.88, 1.64, 16.18], [4.42, -0.93, 16.22], [-0.07, 1.64, 16.21], [1.48, -0.92, 16.19], [1.2, 9.35, 16.3], [2.72, 6.77, 16.34], [5.83, 1.65, 16.18], [-1.74, 9.36, 16.25], [-0.21, 6.77, 16.34], [1.32, 4.2, 16.28], [4.12, 9.34, 16.34], [5.66, 6.77, 16.31], [4.27, 4.2, 16.24], [5.6, 6.82, 9.16]], "top_of_the_easiest_route_A": [[0.17, -1.53, 20.12], [2.06, 1.15, 20.24], [1.33, 3.85, 20.05], [0.17, 6.25, 20.3], [-0.51, 8.81, 20.2], [4.74, 1.13, 20.18], [4.04, 3.88, 20.07], [2.88, 6.5, 20.07], [2.16, 9.01, 20.38], [2.93, -1.48, 20.13], [-0.61, 1.15, 20.23], [5.77, 6.43, 20.09], [4.79, 8.9, 20.29], [3.94, 11.4, 20.16], [2.83, 3.33, 17.45], [4.36, 0.82, 17.39], [-0.11, 3.31, 17.48], [1.45, 0.79, 17.41], [2.94, -1.74, 17.41], [2.66, 8.5, 17.61], [5.78, 3.34, 17.44], [0.02, -1.74, 17.38], [-0.28, 8.52, 17.5], [1.27, 5.95, 17.57], [4.05, 11.1, 17.44], [5.62, 8.5, 17.55], [4.22, 5.9, 17.51], [1.36, 2.38, 18.62], [2.94, -0.0, 18.64], [5.66, 4.89, 18.73], [-0.02, -0.08, 18.58], [1.49, -2.5, 18.74], [1.12, 7.73, 18.94], [4.29, 2.44, 18.58], [5.9, 0.07, 18.74], [5.4, 10.4, 18.83], [-0.1, 4.89, 18.77], [2.53, 10.4, 18.79], [4.31, 7.5, 18.8], [2.76, 4.92, 18.72], [6.89, 3.46, 1.03], [1.46, 3.45, 1.0], [0.53, 6.06, 0.99], [-0.38, 8.59, 1.09], [-1.3, 11.2, 1.1], [4.18, 3.46, 1.03], [3.25, 6.06, 0.96], [2.37, 8.62, 1.01], [1.44, 11.18, 1.12], [2.34, 0.9, 1.07], [6.0, 6.04, 0.96], [5.08, 8.64, 1.01], [4.17, 11.16, 1.1], [3.26, 13.78, 1.14], [2.33, 12.48, 3.31], [5.95, 2.2, 3.29], [5.06, 4.77, 3.26], [4.2, 7.33, 3.24], [3.27, 9.88, 3.3], [-0.44, 12.5, 3.26], [0.5, 2.2, 3.26], [-0.36, 4.76, 3.24], [6.02, 9.88, 3.27], [5.07, 12.47, 3.3], [3.21, 2.2, 3.27], [2.35, 4.76, 3.24], [1.48, 7.33, 3.28], [0.52, 9.88, 3.28], [1.25, 11.24, 5.36], [3.22, 13.78, 5.49], [4.15, 3.48, 5.47], [3.27, 6.05, 5.5], [2.37, 8.56, 5.49], [-1.36, 11.18, 5.49], [6.88, 3.48, 5.49], [6.0, 6.04, 5.49], [5.1, 8.59, 5.5], [4.25, 11.15, 5.44], [2.31, 0.92, 5.5], [1.44, 3.48, 5.48], [0.54, 6.04, 5.49], [-0.36, 8.61, 5.51], [0.42, 9.85, 7.8], [2.1, 12.5, 7.86], [3.21, 2.18, 7.71], [2.43, 4.8, 7.72], [1.51, 7.35, 7.74], [5.06, 12.43, 7.79], [5.88, 2.13, 7.71], [5.13, 4.77, 7.74], [4.28, 7.3, 7.75], [3.44, 9.73, 7.99], [1.31, -0.42, 7.74], [0.53, 2.2, 7.73], [-0.28, 4.79, 7.72], [-1.22, 7.3, 7.77], [-0.19, 8.45, 10.06], [1.3, 11.04, 10.06], [1.63, 0.76, 10.06], [2.84, 3.32, 10.07], [1.23, 5.87, 10.07], [4.22, 11.04, 10.08], [4.6, 0.81, 10.07], [4.18, 5.86, 10.09], [2.7, 8.4, 10.1], [-1.61, 11.06, 10.04], [5.88, 3.3, 10.08], [-0.14, 3.31, 10.07], [5.61, 8.41, 10.07], [4.18, 12.79, 11.34], [5.62, 10.15, 11.35], [3.07, -0.07, 11.31], [2.71, 10.16, 11.35], [4.17, 7.6, 11.38], [5.7, 5.08, 11.35], [-0.2, 10.18, 11.34], [1.22, 7.59, 11.38], [2.73, 5.07, 11.36], [4.36, 2.55, 11.31], [-0.19, 5.04, 11.37], [1.38, 2.53, 11.32], [0.1, -0.04, 11.29], [5.86, 1.66, 12.53], [-1.69, 9.33, 12.58], [2.91, 1.67, 12.53], [2.65, 11.92, 12.55], [4.15, 9.33, 12.62], [5.66, 6.78, 12.62], [1.53, -0.93, 12.53], [1.24, 9.33, 12.61], [2.73, 6.77, 12.63], [4.27, 4.24, 12.59], [-0.2, 6.76, 12.63], [1.33, 4.22, 12.6], [-0.05, 1.67, 12.56], [4.41, 0.78, 13.73], [4.12, 11.05, 13.79], [1.47, 0.78, 13.73], [1.19, 11.06, 13.76], [2.7, 8.48, 13.83], [4.22, 5.93, 13.82], [0.07, -1.8, 13.74], [-0.23, 8.48, 13.81], [1.28, 5.92, 13.83], [2.84, 3.36, 13.77], [5.62, 8.49, 13.83], [-0.11, 3.36, 13.8], [5.79, 3.36, 13.74], [4.34, 2.49, 14.99], [5.88, -0.09, 15.01], [1.39, 2.47, 14.99], [2.95, -0.09, 14.99], [2.66, 10.19, 15.06], [4.17, 7.63, 15.1], [0.01, -0.08, 14.98], [-0.28, 10.2, 15.03], [1.24, 7.62, 15.11], [2.77, 5.05, 15.04], [5.59, 10.2, 15.08], [-0.17, 5.05, 15.08], [5.72, 5.05, 15.01], [2.88, 1.64, 16.18], [4.42, -0.93, 16.22], [-0.06, 1.63, 16.21], [1.49, -0.92, 16.19], [1.21, 9.35, 16.31], [2.72, 6.77, 16.35], [5.83, 1.64, 16.18], [-1.74, 9.36, 16.25], [-0.21, 6.77, 16.34], [1.32, 4.2, 16.29], [4.13, 9.34, 16.34], [5.66, 6.77, 16.31], [4.27, 4.2, 16.24], [2.67, 10.96, 6.69]]}, "notes_on_the_results": {"doubts": ["For O as an interstitial, in the perfect crystal: its path is nearly flat, and in r²SCAN, PBEsol and RPBE the point that the search took for its top lies under its lowest form, so the energies count from that point, and the barrier is the size of their difference."]}, "run_times": ["search for forms and paths on the learned potential PET-MAD, 15 runs (128 to 175 atoms): 2 to 1,185 s each on 8 vCPUs (AMD EPYC, Intel Xeon).", "search for forms and paths on the learned potential PET-MAD (175 atoms): 10,208 s on 16 vCPUs (AMD EPYC).", "r²SCAN relaxations of forms, paths and saddles in the DFT code, 52 runs (128 to 175 atoms): 338 to 4,906 s each on 8 vCPUs (AMD EPYC, AMD EPYC 9755, Intel Xeon).", "r²SCAN single point, with a search for lower electronic states, in the DFT code, 19 runs (128 to 175 atoms): 33 to 69 s each on one H100.", "PBEsol stresses of the perfect crystal, for its lattice, in the DFT code (1 atoms): 5 s on 16 vCPUs (AMD EPYC).", "PBEsol single point, with a search for lower electronic states, in the DFT code, 8 runs (129 to 175 atoms): 30 to 43 s each on one H100.", "RPBE stresses of the perfect crystal, for its lattice, in the DFT code (1 atoms): 4 s on 16 vCPUs (AMD EPYC).", "RPBE single point, with a search for lower electronic states, in the DFT code, 7 runs (129 to 175 atoms): 20 to 54 s each on one H100.", "r²SCAN single point, with a search for lower electronic states, in the DFT code (128 atoms): 411 s on 16 vCPUs (Intel Xeon).", "PBEsol single point, with a search for lower electronic states, in the DFT code, 2 runs (128 atoms): 219 to 408 s each on 16 vCPUs (AMD EPYC, Intel Xeon).", "RPBE single point, with a search for lower electronic states, in the DFT code, 3 runs (128 to 129 atoms): 174 to 499 s each on 16 vCPUs (AMD EPYC, Intel Xeon)."]}